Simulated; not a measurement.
{"formula": "La2AuZn3", "space_group": "Pmm2", "property": "Bader charges", "method": {"name": "r²SCAN, with Bader's analysis of the density", "program": "our DFT code", "known_error": "In our tests on over 100 crystals, our DFT code's and VASP's mean charges of an element differed by 0.01 e in the median, and by about 0.3 e at most, in perchlorates, where our DFT code's match a calculation with all the electrons."}, "notes": ["Sites are numbered by element in the order of the structure's list, and are given only where an element's atoms differ by 0.05 e or more.", "A Bader charge is not an oxidation state: in a salt it's usually smaller, and in an alloy it also counts how the atoms share the space.", "Our own script averages the atoms' charges, and gives any maximum of the density on a bond between two like atoms of a non-metal or metalloid to those atoms.", "Electrons between the atoms, as in an electride, count as an atom's unless the density has a maximum there.", "The values leave out spin–orbit coupling."], "structure": {"cell": {"a": 3.792, "b": 4.568, "c": 8.011}, "sites": [["La", "1a", 0, 0, 0], ["La", "1b", 0, 0.5, 0.4899], ["Au", "1c", 0.5, 0, 0.3323], ["Zn", "1c", 0.5, 0, 0.6704], ["Zn", "1d", 0.5, 0.5, 0.1528], ["Zn", "1d", 0.5, 0.5, 0.8263]], "relaxed_in": "r²SCAN", "starting_structure": "a guess, made by putting other elements into a known structure and scaling its cell"}, "values": {"mean_charges_e": {"La": 1.45, "Au": -1.31, "Zn": -0.53}, "charges_of_unlike_sites_e": {"La1": 1.41, "La2": 1.49, "Zn1": -0.52, "Zn2": -0.41, "Zn3": -0.66}, "mean_basin_volumes_Å3": {"La": 23.2, "Au": 28.1, "Zn": 21.4}}, "ground_state": {"method": "r²SCAN", "program": "our DFT code", "energy_above_hull_meV_per_atom": 15, "magnetic_order": "none"}, "run_times": {"this_property": ["Our DFT code, r²SCAN single point with Bader charges (6 atoms, 630 k-points): 54 s on 4 vCPUs (Intel Xeon)."]}}